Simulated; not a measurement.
{"formula": "Ra2SrReO6", "space_group": "R-3", "property": "magnetic ground state among collinear orders", "method": {"name": "r²SCAN", "program": "dft", "known_error": "On insulators without a U in our tests, it told rightly whether a magnet has a net moment or is an antiferromagnet in 124 of 135, missed measured ordered moments by 0.4 μB on average, and gave an order to 9 of 22 that really have none."}, "notes": ["The moments are spins alone, and a site's is that within a sphere whose radius is about 0.4 of its atom's shortest bond. That holds only a third to three quarters of a 4d or 5d ion's spin.", "The values with spin–orbit coupling rest on a further run, with no atom moved and the spins started along c. All the others leave it out.", "Nearly all the compounds of Ra from which the hull is built are copies of like elements' compounds, so a missing competing phase is likelier than usual.", "The magnetic orders were compared without spin–orbit coupling, which is strong on Re, and can change which is lowest."], "caution": "Some of these results are doubtful; see the notes after them.", "structure": {"cell": {"a": 6.146, "c": 14.893}, "sites": [["Ra", "6c", 0, 0, 0.2505], ["Sr", "3a", 0, 0, 0], ["Re", "3b", 0, 0, 0.5], ["O", "18f", 0.0379, 0.4932, 0.2401]], "relaxed_in": "r²SCAN", "starting_structure": "a guess, made by putting other elements into another crystal's structure, with its cell estimated from like compounds, by learned potentials and a fit to DFT's volumes"}, "values": {"magnetic_order": "ferromagnetic", "kind_of_order_is_decided_in_this_method": false, "net_moment_μB_per_formula_unit": 1.0, "magnetisation_T": 0.072, "site_moments_μB": {"Re": 0.44}, "with_spin_orbit": {"sizes_of_spin_moments_μB": {"Re": 0.41}, "net_spin_moment_μB_per_formula_unit": 0.92}, "without_it_on_the_same_k_points": {"sizes_of_spin_moments_μB": {"Re": 0.44}, "net_spin_moment_μB_per_formula_unit": 1.0}, "list_of_orders": [{"order": "spins opposed in 1/3 of the Re–Re pairs at 6.10 Å", "energy_meV_per_magnetic_atom": -2.1}, {"order": "parallel spins", "energy_meV_per_magnetic_atom": 0}, {"order": "spins opposed in all of the Re–Re pairs at 6.10 Å", "energy_meV_per_magnetic_atom": 2.9}, {"order": "spins opposed in 5/6 of the Re–Re pairs at 6.10 Å", "energy_meV_per_magnetic_atom": 11.3}]}, "ground_state": {"method": "r²SCAN", "program": "dft", "energy_above_hull_meV_per_atom": 0}, "notes_on_the_results": {"notes": ["By their coarse meshes of k-points, the list's energies can be several meV off.", "The magnetic order is undecided, since the lowest states are too close to rank with confidence. One of them has opposed spins and no net moment, and the values are for another.", "This is the lowest state found from six collinear starts. The list's distances and energies, per Re, are from rougher runs with fewer k-points, on the structure relaxed from parallel spins. With the full k-points, and relaxed only where that promised a gain, the best other state lies 0.5 meV per Re higher. The list leaves out further states, from +19.6 up.", "The Re ions lie on a symmetry axis and, by a rough count from the net moment, may have their d level partly filled, and no run started from a Jahn–Teller distortion that alternates from ion to ion. So r²SCAN could have missed a gap that needs such a distortion, or an order of the orbitals or charges.", "Without a U, the gap in r²SCAN of a compound with moments on an open d shell can be several times too narrow."]}}